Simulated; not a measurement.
{"title": "Ordered monolayers of R–NH₂ (R = butyl) on bare θ-TaN(0001), ending in Ta", "method": "Plane-wave PAW DFT in VASP 6.6.1, at 0 K with no vibrations. rev-vdW-DF2 relaxed the structures, and r²SCAN+rVV10, optB88-vdW and BEEF-vdW are single points on those. The three vdW-DFs use VASP's recommended PAW datasets at 500 eV, and r²SCAN+rVV10 harder ones at 600 eV. The single points have real-space projectors, a dipole correction and on a metal a finer mesh of k-points than the relaxations. Smearing is Gaussian, of 0.15 eV on a metal and otherwise 0.03, and energies are extrapolated to none. At each density, rigid molecules with extended chains were packed from random starts, the learned potential PET-MAD-S with D3 relaxed and varied the best of those, and DFT relaxed the lowest few. The free molecule is the lowest of up to four conformers, with its chain extended.", "known_errors": "This kind of calculation missed our marks against measured monolayers, each of which was compared at its measured density, or else at the one with the lowest energy per molecule. For 33 layers the change of work function was off by 0.5 to 0.6 eV (69 to 87%, by the functional), mostly too negative, which is about as poor as guessing one value. Only 8 of those were measured from a clean face, and there rev-vdW-DF2 was off by 0.4 eV (56%). The tilts of 22 were off by 23° (109%), mostly too large. The thicknesses of 13 were off by 18%, and the densities of 18 by 19%, both mostly too small. The energies are unchecked. A second, harder search of 55 random layers found a packing over 0.1 eV lower for 3 of them, by up to 0.3 eV (16%). It moved their changes of work function, which depend strongly on the packing, by about 0.14 eV (12%) on average, and by up to 1.6 eV. Finer k-points moved 16 layers' energies by at most 0.02 eV (0.3% on average). The layer is a perfect crystal with at most three molecules in its cell, on a flat face. So small a cell can space the heads unevenly, which overstates a layer's crowding. A real layer has disordered chains, domains and pinholes, and may rebuild the face, as thiolates do on Cu, Ag and Au by binding adatoms. The search started from the stated form of the head, with acidic protons free to move, so another form may be lower. No barrier to forming the layer, or to its falling apart, was calculated. The energies leave out the entropy that a gas loses on binding, and any solvent, so they don't by themselves say which density forms. ", "face": {"name": "bare θ-TaN(0001), ending in Ta", "made": "The slab was cut from the bulk crystal, with 7 atomic layers, and Ta outermost on both sides. The lowest 3 are held at the bulk's places. It keeps the lattice constants of r²SCAN+rVV10, and was relaxed again in each layer's own cell.", "caveat": "θ-TaN has the structure of WC, and isn't the usual hexagonal phase, ε. Barrier films are mostly cubic or amorphous.", "known_error": "The values are for the face as it was prepared, unless a doubt says otherwise."}, "molecule": {"formula": "C₄H₁₁N", "smiles": "NCCCC", "R": "butyl"}, "equation": "R–NH₂ → RNH₂*", "notation": "* marks what is on the face, and a negative energy is downhill from the clean face and the gas. A tilt is from the face's normal, and the thickness runs from the clean face's highest atom to each molecule's highest, both other than H, and is averaged over the cell's molecules. The change of work function is that of the vacuum level over the face, against that under the slab.", "layers": [{"molecules_per_nm²": 5.38, "area_per_molecule_Å²": 18.6, "molecules_in_the_cell": 2, "k_points": "6×9", "energy_per_area_in_rev-vdW-DF2_eV_per_nm²": -6.9, "work_function_of_the_clean_slab_eV": {"rev-vdW-DF2": 5.28, "r²SCAN+rVV10": 5.24, "optB88-vdW": 5.26, "BEEF-vdW": 5.25}, "tilt_of_each_tail_degrees": [22, 26], "thickness_Å": 6.9, "gauche_bonds_within_the_cell's_tails": 0, "each_molecule's_bonds_to_the_face_Å": ["N–Ta 2.36", "N–Ta 2.36"], "packings_relaxed_with_the_potential": 80, "DFT's_other_packings_above_it_eV_per_molecule": [0.03, 0.06]}, {"molecules_per_nm²": 4.48, "area_per_molecule_Å²": 22.3, "molecules_in_the_cell": 1, "k_points": "9×9", "energy_per_area_in_rev-vdW-DF2_eV_per_nm²": -6.2, "work_function_of_the_clean_slab_eV": {"rev-vdW-DF2": 5.3, "r²SCAN+rVV10": 5.25, "optB88-vdW": 5.27, "BEEF-vdW": 5.26}, "tilt_of_each_tail_degrees": [17], "thickness_Å": 7.1, "gauche_bonds_within_the_cell's_tails": 0, "each_molecule's_bonds_to_the_face_Å": ["N–Ta 2.32"], "packings_relaxed_with_the_potential": 52, "DFT's_other_packings_above_it_eV_per_molecule": [0.0, 0.09]}, {"molecules_per_nm²": 3.84, "area_per_molecule_Å²": 26.0, "molecules_in_the_cell": 2, "k_points": "4×8", "energy_per_area_in_rev-vdW-DF2_eV_per_nm²": -5.4, "work_function_of_the_clean_slab_eV": {"rev-vdW-DF2": 5.26, "r²SCAN+rVV10": 5.24, "optB88-vdW": 5.26, "BEEF-vdW": 5.25}, "tilt_of_each_tail_degrees": [71, 20], "thickness_Å": 5.8, "gauche_bonds_within_the_cell's_tails": 0, "each_molecule's_bonds_to_the_face_Å": ["N–Ta 2.34", "N–Ta 2.34"], "packings_relaxed_with_the_potential": 80, "DFT's_other_packings_above_it_eV_per_molecule": [0.01, 0.14]}], "between_the_densities": {"molecules_per_nm²_with_the_lowest_energy_per_molecule": {"rev-vdW-DF2": 3.84, "r²SCAN+rVV10": 3.84, "optB88-vdW": 3.84, "BEEF-vdW": 4.48}, "one_density_is_within_0.05_eV_of_the_lowest_in_every_method": true, "note": "An added molecule's energy is a small difference between two layers, which magnifies their errors several times."}, "structure_of_one_layer": {"molecules_per_nm²": 4.48, "cell_Å": [[2.537, 4.395, 0.0], [-5.075, 0.0, 0.0], [0.0, 0.0, 36.0]], "atoms_Å": ["Ta -2.54 1.47 1.00 held", "N -1.69 2.93 2.44 held", "Ta -2.54 1.47 3.88 held", "N -1.69 2.93 5.33", "Ta -2.54 1.47 6.78", "N -1.68 2.93 8.21", "Ta -2.54 1.46 9.64", "Ta 0.00 0.00 1.00 held", "N 0.85 1.47 2.44 held", "Ta 0.00 0.00 3.88 held", "N 0.84 1.47 5.33", "Ta -0.00 0.00 6.78", "N 0.84 1.47 8.20", "Ta -0.00 -0.00 9.64", "Ta 0.00 2.93 1.00 held", "N -1.69 0.00 2.44 held", "Ta 0.00 2.93 3.88 held", "N -1.69 -0.00 5.33", "Ta -0.00 2.93 6.79", "N -1.70 -0.01 8.20", "Ta -0.00 2.92 9.77", "N 0.01 3.00 12.09", "C -0.62 1.97 12.93", "C -0.55 2.22 14.43", "C -1.25 1.12 15.22", "C -1.23 1.34 16.73", "H 1.01 3.10 12.29", "H -0.43 3.93 12.25", "H -0.14 1.00 12.66", "H -1.67 1.88 12.59", "H 0.51 2.30 14.76", "H -1.02 3.20 14.67", "H -0.78 0.14 14.98", "H -2.30 1.03 14.87", "H -0.20 1.37 17.11", "H -1.72 2.29 17.00", "H -1.76 0.53 17.26"]}, "run_times": ["rev-vdW-DF2 relaxation of a molecule in VASP, with the learned potential PET-MAD-S choosing the steps, 2 runs (16 atoms): 189 to 276 s each on 32 vCPUs (AMD EPYC).", "single points of a molecule in VASP, in rev-vdW-DF2, optB88-vdW, BEEF-vdW (16 atoms): 224 s on 32 vCPUs (AMD EPYC).", "single points of a molecule in VASP, in r²SCAN+rVV10 (16 atoms): 197 s on 32 vCPUs (Intel Xeon).", "search over packings with the learned potential PET-MAD-S and D3, 2 runs (67 to 81 atoms): 298 to 529 s each on 32 vCPUs (AMD EPYC, Intel Xeon).", "rev-vdW-DF2 relaxation in VASP, with the learned potential PET-MAD-S choosing the steps, 6 runs (67 to 81 atoms): 1,166 to 6,980 s each on 32 vCPUs (AMD EPYC, Intel Xeon).", "rev-vdW-DF2 relaxation in VASP, with the learned potential PET-MAD-S choosing the steps, 10 runs (21 to 49 atoms): 827 to 2,431 s each on 16 vCPUs (AMD EPYC, Intel Xeon).", "single points in VASP, in rev-vdW-DF2, optB88-vdW, BEEF-vdW, 3 runs (67 to 81 atoms): 1,858 to 4,720 s each on 32 vCPUs (AMD EPYC, Intel Xeon).", "single points in VASP, in r²SCAN+rVV10, 6 runs (21 to 81 atoms): 1,663 to 5,123 s each on 32 vCPUs (AMD EPYC, Intel Xeon).", "single points in VASP, in rev-vdW-DF2, with spin, 2 runs (67 to 81 atoms): 1,026 to 1,761 s each on 32 vCPUs (AMD EPYC).", "single points in VASP, in rev-vdW-DF2, optB88-vdW, BEEF-vdW, 5 runs (21 to 49 atoms): 1,159 to 3,064 s each on 16 vCPUs (AMD EPYC, Intel Xeon).", "search over packings with the learned potential PET-MAD-S and D3 (37 atoms): 135 s on 16 vCPUs (AMD EPYC).", "single points in VASP, in rev-vdW-DF2, with spin (37 atoms): 962 s on 16 vCPUs (AMD EPYC)."]}